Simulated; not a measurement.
{"series": "Adsorption of CHF3 on bixbyite Y₂O₃(111)", "what_changes": "how the surface is ended", "about": "These values are gathered from the members' own records, and the series may have further members that aren't given here. A pair of members is compared in the methods that have both. The methods disagree on it if two put it in opposite orders, each by more than any stated margin, and it's otherwise too close to tell if one is within that margin. Signs are counted likewise. A percentage is null where the mean size is within the margin. Agreement between methods doesn't show that they're right.", "quantities": [{"quantity": "adsorption energy, in eV", "methods_and_checks": ["Plane-wave PAW DFT, with one adsorbate in a periodic slab's cell. A learned potential proposed the poses, r²SCAN+rVV10 relaxed the best, and the other functionals took its lowest structure, which they relaxed again on metals and left as it was elsewhere, so another form may be lower in them. Each value is for the lowest structure found in which the adsorbate stays whole, counted from the clean slab and the free adsorbate, and is negative for binding. A member that reacted in every start, or in effect in its lowest structure, is missing. Reactions weren't searched for and no barrier was calculated, so a member with no remark on a lower product may be only metastable too. Members can also differ in their cell, as each one's coverage shows, and unlike surfaces in their slab's thickness and in how fully they're ended."], "members": [{"member": "bare bixbyite Y₂O₃(111)", "note": "0.5 per nm²; F bonded to the surface's Y at 2.61 Å; its class is unchecked against measurements", "r²SCAN+rVV10": -0.77, "rev-vdW-DF2": -0.62, "RPBE-D3": -0.49, "HSE06-D3": -0.67, "ωB97M-V": -0.78}, {"member": "fluorinated bixbyite Y₂O₃(111), with 3.1 bridging F per nm²", "note": "0.5 per nm²; F bonded to the surface's Y at 2.61 Å; its class is unchecked against measurements", "r²SCAN+rVV10": -0.66, "rev-vdW-DF2": -0.51, "RPBE-D3": -0.41, "HSE06-D3": -0.58, "ωB97M-V": -0.65}, {"member": "hydroxylated bixbyite Y₂O₃(111), with 3.1 bridging OH per nm²", "note": "0.5 per nm²; F bonded to the surface's Y at 2.73 Å; its class is unchecked against measurements", "r²SCAN+rVV10": -0.59, "rev-vdW-DF2": -0.46, "RPBE-D3": -0.41, "HSE06-D3": -0.52, "ωB97M-V": -0.59}], "agreement": {"margin": 0.05, "all methods": {"on_each_member's_sign": {"agree": 3, "disagree": 0}, "on_each_pair's_order": {"agree": 2, "disagree": 0, "too_close_to_tell": 1}}, "rev-vdW-DF2 against r²SCAN+rVV10": {"on_each_member's_sign": {"agree": 3, "disagree": 0}, "on_each_pair's_order": {"agree": 2, "disagree": 0, "too_close_to_tell": 1}, "mean_difference": 0.143, "mean_absolute_difference_as_percent_of_the_mean_size": 21.3, "mean_absolute_difference_in_changes_between_members_as_percent_of_their_mean_size": 11.1}, "RPBE-D3 against r²SCAN+rVV10": {"on_each_member's_sign": {"agree": 3, "disagree": 0}, "on_each_pair's_order": {"agree": 2, "disagree": 0, "too_close_to_tell": 1}, "mean_difference": 0.237, "mean_absolute_difference_as_percent_of_the_mean_size": 35.1, "mean_absolute_difference_in_changes_between_members_as_percent_of_their_mean_size": 55.6}, "HSE06-D3 against r²SCAN+rVV10": {"on_each_member's_sign": {"agree": 3, "disagree": 0}, "on_each_pair's_order": {"agree": 3, "disagree": 0}, "mean_difference": 0.0833, "mean_absolute_difference_as_percent_of_the_mean_size": 12.4, "mean_absolute_difference_in_changes_between_members_as_percent_of_their_mean_size": 16.7}, "ωB97M-V against r²SCAN+rVV10": {"on_each_member's_sign": {"agree": 3, "disagree": 0}, "on_each_pair's_order": {"agree": 3, "disagree": 0}, "mean_difference": 0.0, "mean_absolute_difference_as_percent_of_the_mean_size": 1.0, "mean_absolute_difference_in_changes_between_members_as_percent_of_their_mean_size": 11.1}}}]}